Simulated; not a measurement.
{"series": "Covers on the 1.21 nm (110) film of Rh (fcc)", "what_changes": "the element on its upper face, at 9.8 atoms per nm²", "about": "These values are gathered from the members' own records, and the series may have further members that aren't given here. A pair of members is compared in the methods that have both. The methods disagree on it if two put it in opposite orders, each by more than any stated margin, and it's otherwise too close to tell if one is within that margin. Signs are counted likewise. A percentage is null where the mean size is within the margin. Agreement between methods doesn't show that they're right.", "quantities": [{"quantity": "the change in the ballistic conductance along [1-10], in % of the bare film's", "methods_and_checks": ["Plane-wave DFT in VASP, for perfect, free-standing cuts through the crystal, relaxed in r²SCAN, and scaled to each other method's lattice. The cover has one atom in each repeat of the bare film, or 9.8 per nm². It's perfectly ordered, so it changes the bands but scatters nothing. Its atoms lie 2.7 Å apart, in rows that are 3.8 Å apart and run at 0° to [1-10] and 90° to [001]. Sizes are nominal. The ballistic conductance counts the open channels at 300 K, and isn't a resistivity. It hasn't been checked against measurements."], "members": [{"member": "Cl", "note": "It has moments in r²SCAN, unlike the bulk in these runs. r²SCAN tends to overestimate a metal's moments, so they may be too large or spurious. The methods differ by over half on the largest moment, which is part of their spread. Cl atoms this close in their rows probably repel one another, so they bind more weakly than in a sparser cover, and their overlap may be much of the change in conductance.", "r²SCAN": -10.0, "PBEsol": -6.0, "RPBE": -6.0}, {"member": "F", "note": "It has moments in r²SCAN, unlike the bulk in these runs. r²SCAN tends to overestimate a metal's moments, so they may be too large or spurious. The methods differ by over half on the largest moment, which is part of their spread.", "r²SCAN": -14.0, "PBEsol": -14.0, "RPBE": -13.0}, {"member": "H", "note": "It has moments in r²SCAN, unlike the bulk in these runs. r²SCAN tends to overestimate a metal's moments, so they may be too large or spurious. The methods differ by over half on the largest moment, which is part of their spread.", "r²SCAN": -8.0, "PBEsol": -10.0, "RPBE": -10.0}, {"member": "N", "note": "It has moments in r²SCAN, unlike the bulk in these runs. r²SCAN tends to overestimate a metal's moments, so they may be too large or spurious. The methods differ by over half on the largest moment, which is part of their spread.", "r²SCAN": -12.0, "PBEsol": -14.0, "RPBE": -14.0}, {"member": "O", "note": "It has moments in r²SCAN, unlike the bulk in these runs. r²SCAN tends to overestimate a metal's moments, so they may be too large or spurious. The methods differ by over half on the largest moment, which is part of their spread. In r²SCAN two starts ended in different states of the spins. ", "r²SCAN": -11.0, "PBEsol": -10.0, "RPBE": -10.0}], "agreement": {"margin": 3.0, "all methods": {"on_each_member's_sign": {"agree": 5, "disagree": 0}, "on_each_pair's_order": {"agree": 2, "disagree": 0, "too_close_to_tell": 8}}, "PBEsol against r²SCAN": {"on_each_member's_sign": {"agree": 5, "disagree": 0}, "on_each_pair's_order": {"agree": 3, "disagree": 0, "too_close_to_tell": 7}, "mean_difference": 0.2, "mean_absolute_difference_as_percent_of_the_mean_size": 16.4, "mean_absolute_difference_in_changes_between_members_as_percent_of_their_mean_size": null}, "RPBE against r²SCAN": {"on_each_member's_sign": {"agree": 5, "disagree": 0}, "on_each_pair's_order": {"agree": 2, "disagree": 0, "too_close_to_tell": 8}, "mean_difference": 0.4, "mean_absolute_difference_as_percent_of_the_mean_size": 18.2, "mean_absolute_difference_in_changes_between_members_as_percent_of_their_mean_size": null}}}, {"quantity": "the change in the ballistic conductance along [001], in % of the bare film's", "methods_and_checks": ["Plane-wave DFT in VASP, for perfect, free-standing cuts through the crystal, relaxed in r²SCAN, and scaled to each other method's lattice. The cover has one atom in each repeat of the bare film, or 9.8 per nm². It's perfectly ordered, so it changes the bands but scatters nothing. Its atoms lie 2.7 Å apart, in rows that are 3.8 Å apart and run at 0° to [1-10] and 90° to [001]. Sizes are nominal. The ballistic conductance counts the open channels at 300 K, and isn't a resistivity. It hasn't been checked against measurements."], "members": [{"member": "Cl", "note": "It has moments in r²SCAN, unlike the bulk in these runs. r²SCAN tends to overestimate a metal's moments, so they may be too large or spurious. The methods differ by over half on the largest moment, which is part of their spread. Cl atoms this close in their rows probably repel one another, so they bind more weakly than in a sparser cover, and their overlap may be much of the change in conductance.", "r²SCAN": -20.0, "PBEsol": -20.0, "RPBE": -20.0}, {"member": "F", "note": "It has moments in r²SCAN, unlike the bulk in these runs. r²SCAN tends to overestimate a metal's moments, so they may be too large or spurious. The methods differ by over half on the largest moment, which is part of their spread.", "r²SCAN": -32.0, "PBEsol": -30.0, "RPBE": -32.0}, {"member": "H", "note": "It has moments in r²SCAN, unlike the bulk in these runs. r²SCAN tends to overestimate a metal's moments, so they may be too large or spurious. The methods differ by over half on the largest moment, which is part of their spread.", "r²SCAN": -21.0, "PBEsol": -16.0, "RPBE": -17.0}, {"member": "N", "note": "It has moments in r²SCAN, unlike the bulk in these runs. r²SCAN tends to overestimate a metal's moments, so they may be too large or spurious. The methods differ by over half on the largest moment, which is part of their spread.", "r²SCAN": -27.0, "PBEsol": -31.0, "RPBE": -31.0}, {"member": "O", "note": "It has moments in r²SCAN, unlike the bulk in these runs. r²SCAN tends to overestimate a metal's moments, so they may be too large or spurious. The methods differ by over half on the largest moment, which is part of their spread. In r²SCAN two starts ended in different states of the spins. ", "r²SCAN": -20.0, "PBEsol": -23.0, "RPBE": -25.0}], "agreement": {"margin": 3.0, "all methods": {"on_each_member's_sign": {"agree": 5, "disagree": 0}, "on_each_pair's_order": {"agree": 6, "disagree": 0, "too_close_to_tell": 4}}, "PBEsol against r²SCAN": {"on_each_member's_sign": {"agree": 5, "disagree": 0}, "on_each_pair's_order": {"agree": 6, "disagree": 0, "too_close_to_tell": 4}, "mean_difference": 0.0, "mean_absolute_difference_as_percent_of_the_mean_size": 11.7, "mean_absolute_difference_in_changes_between_members_as_percent_of_their_mean_size": 74.2}, "RPBE against r²SCAN": {"on_each_member's_sign": {"agree": 5, "disagree": 0}, "on_each_pair's_order": {"agree": 6, "disagree": 0, "too_close_to_tell": 4}, "mean_difference": -1.0, "mean_absolute_difference_as_percent_of_the_mean_size": 10.8, "mean_absolute_difference_in_changes_between_members_as_percent_of_their_mean_size": 71.0}}}]}